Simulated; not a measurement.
{"formula": "Sc2WO6", "space_group": "P321", "property": "infrared spectrum", "method": {"name": "r²SCAN, from the harmonic vibrations at Γ and the Born charges", "program": "dft", "known_error": "In our tests of r²SCAN on 200 measured infrared and Raman lines of 41 crystals, half of the frequencies were within 1.6% and nine in ten within 7%, soft ones worst, but no intensity was compared with a measurement."}, "notes": ["By symmetry, the optical modes are 12A1, seen in Raman spectra alone; 14A2, seen in infrared spectra alone; and 26E, seen in both Raman and infrared spectra.", "Only a few kinds of bond are examined in naming a mode's motion, so it may also stretch others.", "The lines are at their harmonic, transverse frequencies. Stability away from Γ wasn't calculated. Intensities are areas, averaged over directions and for a mole of the formula as it's written. A relative one has the largest as 100, and is null where symmetry forbids the line. Brackets give the direction of the field that is absorbed. Only the main shares of the kinetic energy are given.", "The values leave out spin–orbit coupling.", "The remaining notes are on the crystal's structure and ground state.", "In a wide-gap oxide of Ti, V, Nb, Ta, Mo or W, the gap in r²SCAN is typically 0 to 15% below the measured edge of absorption, by our tests."], "structure": {"cell": {"a": 8.737, "c": 4.773}, "sites": [["Sc", "3e", 0.3665, 0, 0], ["Sc", "3f", 0.7027, 0, 0.5], ["W", "1a", 0, 0, 0], ["W", "2d", "1/3", "2/3", 0.4995], ["O", "6g", 0.0891, 0.2094, 0.2226], ["O", "6g", 0.1245, 0.5805, 0.2746], ["O", "6g", 0.2229, 0.4568, 0.7248]], "relaxed_in": "r²SCAN", "starting_structure": "a guess, made by putting other elements into another crystal's structure, and relaxing or resizing it with learned potentials"}, "values": {"infrared_active_lines": 40, "strongest_line_cm-1": 277, "its_intensity_km_per_mol": 2227, "total_intensity_km_per_mol": 13152, "highest_polar_longitudinal_frequency_cm-1": 831, "lines": [{"frequency_cm-1": 67, "symmetry": "A2 (∥ c)", "relative_intensity": 0, "raman_active": false, "kinetic_energy": "W 74%, Sc 23%"}, {"frequency_cm-1": 92, "symmetry": "E (⊥ c)", "relative_intensity": 0, "raman_active": true, "kinetic_energy": "W 64%, Sc 27%"}, {"frequency_cm-1": 104, "symmetry": "E (⊥ c)", "relative_intensity": 3, "raman_active": true, "kinetic_energy": "W 63%, Sc 31%"}, {"frequency_cm-1": 112, "symmetry": "A1", "relative_intensity": null, "raman_active": true, "kinetic_energy": "W 74%, O 26%"}, {"frequency_cm-1": 146, "symmetry": "A2 (∥ c)", "relative_intensity": 0, "raman_active": false, "kinetic_energy": "O 62%, Sc 29%"}, {"frequency_cm-1": 168, "symmetry": "A1", "relative_intensity": null, "raman_active": true, "kinetic_energy": "Sc 73%, O 26%"}, {"frequency_cm-1": 171, "symmetry": "A2 (∥ c)", "relative_intensity": 1, "raman_active": false, "kinetic_energy": "Sc 76%, O 17%"}, {"frequency_cm-1": 178, "symmetry": "E (⊥ c)", "relative_intensity": 3, "raman_active": true, "kinetic_energy": "O 57%, Sc 32%"}, {"frequency_cm-1": 193, "symmetry": "E (⊥ c)", "relative_intensity": 23, "raman_active": true, "kinetic_energy": "Sc 50%, O 48%"}, {"frequency_cm-1": 199, "symmetry": "A2 (∥ c)", "relative_intensity": 8, "raman_active": false, "kinetic_energy": "Sc 55%, O 33%"}, {"frequency_cm-1": 229, "symmetry": "E (⊥ c)", "relative_intensity": 5, "raman_active": true, "kinetic_energy": "Sc 59%, O 38%"}, {"frequency_cm-1": 237, "symmetry": "E (⊥ c)", "relative_intensity": 18, "raman_active": true, "kinetic_energy": "Sc 64%, O 30%"}, {"frequency_cm-1": 243, "symmetry": "E (⊥ c)", "relative_intensity": 43, "raman_active": true, "kinetic_energy": "Sc 51%, O 47%"}, {"frequency_cm-1": 253, "symmetry": "E (⊥ c)", "relative_intensity": 7, "raman_active": true, "kinetic_energy": "O 55%, Sc 41%"}, {"frequency_cm-1": 261, "symmetry": "A1", "relative_intensity": null, "raman_active": true, "kinetic_energy": "O 77%, W 15%"}, {"frequency_cm-1": 277, "symmetry": "E (⊥ c)", "relative_intensity": 100, "raman_active": true, "kinetic_energy": "O 71%, Sc 19%"}, {"frequency_cm-1": 278, "symmetry": "A2 (∥ c)", "relative_intensity": 38, "raman_active": false, "kinetic_energy": "O 67%, W 20%"}, {"frequency_cm-1": 284, "symmetry": "E (⊥ c)", "relative_intensity": 14, "raman_active": true, "kinetic_energy": "O 54%, Sc 29%, W 17%"}, {"frequency_cm-1": 301, "symmetry": "E (⊥ c)", "relative_intensity": 5, "raman_active": true, "kinetic_energy": "O 59%, Sc 33%"}, {"frequency_cm-1": 304, "symmetry": "A1", "relative_intensity": null, "raman_active": true, "kinetic_energy": "O 60%, Sc 37%"}, {"frequency_cm-1": 309, "symmetry": "E (⊥ c)", "relative_intensity": 11, "raman_active": true, "kinetic_energy": "Sc 48%, O 38%"}, {"frequency_cm-1": 310, "symmetry": "A2 (∥ c)", "relative_intensity": 4, "raman_active": false, "kinetic_energy": "O 52%, Sc 42%"}, {"frequency_cm-1": 319, "symmetry": "E (⊥ c)", "relative_intensity": 2, "raman_active": true, "kinetic_energy": "O 47%, Sc 41%"}, {"frequency_cm-1": 321, "symmetry": "A2 (∥ c)", "relative_intensity": 9, "raman_active": false, "kinetic_energy": "O 72%, Sc 26%"}, {"frequency_cm-1": 338, "symmetry": "E (⊥ c)", "relative_intensity": 30, "raman_active": true, "kinetic_energy": "O 85%"}, {"frequency_cm-1": 348, "symmetry": "A1", "relative_intensity": null, "raman_active": true, "kinetic_energy": "O 54%, Sc 46%"}, {"frequency_cm-1": 370, "symmetry": "A2 (∥ c)", "relative_intensity": 2, "raman_active": false, "kinetic_energy": "Sc 53%, O 42%"}, {"frequency_cm-1": 391, "symmetry": "E (⊥ c)", "relative_intensity": 65, "raman_active": true, "kinetic_energy": "O 93%"}, {"frequency_cm-1": 401, "symmetry": "A1", "relative_intensity": null, "raman_active": true, "kinetic_energy": "O 93%"}, {"frequency_cm-1": 401, "symmetry": "A2 (∥ c)", "relative_intensity": 44, "raman_active": false, "kinetic_energy": "O 72%, Sc 24%"}, {"frequency_cm-1": 411, "symmetry": "A1", "relative_intensity": null, "raman_active": true, "kinetic_energy": "O 80%, Sc 19%"}, {"frequency_cm-1": 420, "symmetry": "A2 (∥ c)", "relative_intensity": 1, "raman_active": false, "kinetic_energy": "O 88%"}, {"frequency_cm-1": 431, "symmetry": "E (⊥ c)", "relative_intensity": 2, "raman_active": true, "kinetic_energy": "O 90%"}, {"frequency_cm-1": 436, "symmetry": "E (⊥ c)", "relative_intensity": 0, "raman_active": true, "kinetic_energy": "O 89%"}, {"frequency_cm-1": 448, "symmetry": "E (⊥ c)", "relative_intensity": 14, "raman_active": true, "kinetic_energy": "O 98%"}, {"frequency_cm-1": 490, "symmetry": "A2 (∥ c)", "relative_intensity": 2, "raman_active": false, "kinetic_energy": "O 92%"}, {"frequency_cm-1": 503, "symmetry": "E (⊥ c)", "relative_intensity": 19, "raman_active": true, "kinetic_energy": "O 90%"}, {"frequency_cm-1": 503, "symmetry": "A1", "relative_intensity": null, "raman_active": true, "kinetic_energy": "O 98%"}, {"frequency_cm-1": 540, "symmetry": "A1", "relative_intensity": null, "raman_active": true, "kinetic_energy": "O 93%", "motion": "stretches W–O"}, {"frequency_cm-1": 542, "symmetry": "A2 (∥ c)", "relative_intensity": 34, "raman_active": false, "kinetic_energy": "O 85%", "motion": "stretches W–O"}, {"frequency_cm-1": 542, "symmetry": "E (⊥ c)", "relative_intensity": 2, "raman_active": true, "kinetic_energy": "O 93%"}, {"frequency_cm-1": 553, "symmetry": "A2 (∥ c)", "relative_intensity": 33, "raman_active": false, "kinetic_energy": "O 91%", "motion": "stretches W–O"}, {"frequency_cm-1": 574, "symmetry": "E (⊥ c)", "relative_intensity": 35, "raman_active": true, "kinetic_energy": "O 97%", "motion": "stretches W–O"}, {"frequency_cm-1": 599, "symmetry": "A1", "relative_intensity": null, "raman_active": true, "kinetic_energy": "O 96%"}, {"frequency_cm-1": 602, "symmetry": "E (⊥ c)", "relative_intensity": 0, "raman_active": true, "kinetic_energy": "O 99%", "motion": "stretches W–O"}, {"frequency_cm-1": 615, "symmetry": "E (⊥ c)", "relative_intensity": 6, "raman_active": true, "kinetic_energy": "O 99%", "motion": "stretches W–O"}, {"frequency_cm-1": 640, "symmetry": "E (⊥ c)", "relative_intensity": 2, "raman_active": true, "kinetic_energy": "O 98%", "motion": "stretches W–O"}, {"frequency_cm-1": 702, "symmetry": "E (⊥ c)", "relative_intensity": 5, "raman_active": true, "kinetic_energy": "O 92%", "motion": "stretches W–O"}, {"frequency_cm-1": 717, "symmetry": "E (⊥ c)", "relative_intensity": 0, "raman_active": true, "kinetic_energy": "O 90%", "motion": "stretches W–O"}, {"frequency_cm-1": 822, "symmetry": "A1", "relative_intensity": null, "raman_active": true, "kinetic_energy": "O 100%", "motion": "stretches W–O"}, {"frequency_cm-1": 829, "symmetry": "A2 (∥ c)", "relative_intensity": 0, "raman_active": false, "kinetic_energy": "O 97%", "motion": "stretches W–O"}, {"frequency_cm-1": 850, "symmetry": "A1", "relative_intensity": null, "raman_active": true, "kinetic_energy": "O 97%", "motion": "stretches W–O"}]}, "ground_state": {"method": "r²SCAN", "program": "dft", "energy_above_hull_meV_per_atom": 0, "magnetic_order": "none"}, "notes_on_the_results": {"notes": ["The Born charges, as means over directions and each element's atoms, are 4.31 for Sc, 7.58 for W and −2.70 for O. A line's dipole needn't follow from the mean Born charges, since their principal values run from 3.31 to 4.85 for Sc and from −4.40 to −1.17 for O."]}, "run_times": {"this_property": ["r²SCAN DFPT Γ-point phonons, permittivity and Born charges with their ground state (27 atoms, 36 k-points, further k-points of its own for the field's response): 2.0 min on 16 vCPUs (AMD EPYC)."]}}